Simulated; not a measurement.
{"property": "segregation of a dopant, solute or vacancy to a planar fault", "host": "Al", "host_structure": "fcc", "fault": "top of the slip by 1/6[1 1 -2] on (1 1 1)", "guest": "Pd on a site of Al", "series": ["Guests on sites of Al at the top of the slip by 1/6[1 1 -2] on (1 1 1) in fcc Al"], "definition": "A segregation energy is that of the cell with the guest at a site, less that with it at the reference, 10.4 Å from the fault's middle. A negative one means that the fault binds the guest. The crystal has slipped by 0.62 of the vector, where its energy is highest, so a negative one lowers the barrier to slip.", "method": "r²SCAN in our DFT code, with plane waves and PAW, in a fixed periodic cell of 120 sites, in which the faults lie 23 Å apart and the guest 9.8 Å from its images. The learned potential PET-MAD, which knows no charge, relaxed 15 starts, with the guest or its neighbours pushed off each site. r²SCAN relaxed every atom, from each ideal site, keeping each start's symmetry, with each atomic plane's centre held sideways. The plane waves faded out smoothly about a cutoff of 390 eV, with Gaussian smearing of 0.2 eV, and energies are taken to zero width. It was relaxed on 4×4×2 k-points, and its energy is on 10×10×3. Our DFT code's search for lower electronic states ran on each final structure, on the coarser mesh, and included magnetic ones. PBEsol and RPBE repeated the main sites as single points on r²SCAN's structures, at 360 and 360 eV. The structures were scaled by 1.005 for PBEsol and 1.018 for RPBE, which brings the pure host to that functional's own volume. As one of a random few per cent, r²SCAN's single points were repeated in VASP 6.6.1, at 520 eV and from our DFT code's moments, on the coarser mesh and with our DFT code's change to the finer one added. There is no spin–orbit coupling, and no vibration or temperature. Neighbours are listed out to 3.45 Å, or to 1.22 times the nearest one's distance if that is more.", "known_errors": "These segregation energies haven't been checked against measurements. Wider or longer cells, or denser k-meshes, moved the energies of ten substitutional solutes in nonmagnetic elemental metals by 0.005 eV (5%) on average, and at most by 0.02. Larger cells weren't tried in compounds. A search with three times the starts and no symmetry changed one of 13 cases drawn at random, none of them an interstitial, by over 0.01 eV. That was Ni in TiN, by 0.06, which can leave its site in several directions. A metal's expansion is an estimate, corrected by the finer mesh's stress and a guessed stiffness, and can differ by 0.05 Å from its relaxed structure's.", "segregation_energy_on_the_site_nearest_the_fault's_middle_eV": {"r2SCAN": -0.001, "PBEsol": 0.021, "RPBE": 0.023, "r2SCAN in VASP": -0.002}, "agreement": "A method is within 0.01 of zero, so the sign is unsure. They span 0.025, or 213% of their mean size.", "lowest_site_near_the_fault": {"height_ang": -5.82, "segregation_energy_eV": {"r2SCAN": -0.035, "PBEsol": -0.035, "RPBE": -0.034, "r2SCAN in VASP": -0.035}}, "sites": [{"height_ang": -1.19, "segregation_energy_eV": {"r2SCAN": -0.001, "PBEsol": 0.021, "RPBE": 0.023, "r2SCAN in VASP": -0.002}, "r2SCAN": {"without_the_guest": {"neighbours_ang": "2 Al at 2.783, 6 Al at 2.825, 3 Al at 2.832, 1 Al at 3.283"}, "neighbours_ang": "2 Al at 2.684, 1 Al at 2.703, 2 Al at 2.748, 2 Al at 2.794, 2 Al at 2.804, 2 Al at 2.822", "move_off_the_site_ang": 0.16, "segregation_on_the_coarser_mesh_eV": -0.018}}, {"height_ang": -3.51, "segregation_energy_eV": {"r2SCAN": 0.057, "PBEsol": 0.062, "RPBE": 0.058, "r2SCAN in VASP": 0.056}, "r2SCAN": {"without_the_guest": {"neighbours_ang": "9 Al at 2.824, 3 Al at 2.832"}, "neighbours_ang": "2 Al at 2.750, 1 Al at 2.758, 2 Al at 2.776, 2 Al at 2.790, 2 Al at 2.809, 1 Al at 2.836, 2 Al at 2.843", "move_off_the_site_ang": 0.06, "segregation_on_the_coarser_mesh_eV": 0.042}}, {"height_ang": -5.82, "segregation_energy_eV": {"r2SCAN": -0.035, "PBEsol": -0.035, "RPBE": -0.034, "r2SCAN in VASP": -0.035}, "r2SCAN": {"without_the_guest": {"neighbours_ang": "12 Al at 2.825"}, "neighbours_ang": "3 Al at 2.783, 3 Al at 2.789, 3 Al at 2.795, 3 Al at 2.800", "move_off_the_site_ang": 0.02, "segregation_on_the_coarser_mesh_eV": -0.058}}, {"height_ang": -8.12, "segregation_energy_eV": {"r2SCAN": -0.007}, "r2SCAN": {"without_the_guest": {"neighbours_ang": "12 Al at 2.826"}, "neighbours_ang": "10 Al at 2.791, 2 Al at 2.794", "move_off_the_site_ang": 0.0, "segregation_on_the_coarser_mesh_eV": -0.01}}, {"height_ang": -10.43, "role": "the reference", "stands_at_eV": 0.0, "r2SCAN": {"without_the_guest": {"neighbours_ang": "12 Al at 2.826"}, "neighbours_ang": "3 Al at 2.787, 9 Al at 2.794", "move_off_the_site_ang": 0.0}}], "change_in_the_fault's_energy_for_each_percent_of_those_sites_mJ_per_m2": {"about": "It's an estimate for dilute guests spread at random, with no segregation. One part sums the energies on the 6 atomic planes of Al nearest the fault, and is uncertain by about 1.0, from the reference alone. The other is from the fault's own stress, as each per cent changes the lattice by −0.075%, taken as alike along all axes.", "r2SCAN": 1.0, "its_parts": {"from_the_sites": 0.9, "from_the_lattice": 0.0}}, "relaxation_volume_at_the_reference_from_the_cell's_pressure_r2SCAN_ang3": -3.6, "clean_fault_r2SCAN": {"energy_mJ_per_m2": 218, "expansion_along_the_normal_ang": 0.09, "volume_for_each_site_ang3": 16.02}, "perfect_crystal_r2SCAN": {"space_group": "Fm-3m (225)", "unstrained_cell_to_which_the_indices_refer": {"a_ang": 3.995, "b_ang": 3.995, "c_ang": 3.995, "alpha": 90.0, "beta": 90.0, "gamma": 90.0}, "bulk_modulus_at_fixed_shape_and_sites_GPa": 92}, "structures_r2SCAN": {"about": "The atoms are those nearest the guest, in Å from it, with z along the fault's normal.", "cell_ang": [[8.475, -4.893, 0.0], [0.0, 9.786, 0.0], [-0.537, 1.321, 23.177]], "at_a_height_of_-1.19_ang": ["Pd 0.000 0.000 0.000", "Al 1.381 -0.826 -2.149", "Al -0.026 1.609 -2.149", "Al -1.431 -0.826 -2.139", "Al 1.357 2.381 0.181", "Al 2.742 -0.015 0.181", "Al -1.402 -2.410 0.183", "Al -2.788 -0.009 0.184", "Al -0.552 1.269 2.439", "Al 0.823 -1.112 2.440", "Al 1.369 -2.464 0.124", "Al -1.449 2.419 0.123", "Al -2.009 -1.160 2.580", "Al 2.291 1.322 2.578", "Al 2.821 1.629 -2.145", "Al -0.033 -3.306 -2.162", "Al -2.879 1.625 -2.162", "Al -0.567 -3.586 2.539", "Al -3.390 1.302 2.539", "Al 0.854 3.748 2.534", "Al 3.673 -1.134 2.534", "Al 1.387 0.801 -4.442", "Al -1.439 0.799 -4.443", "Al -0.028 -1.645 -4.443", "Al 4.189 -0.818 -2.135", "Al -1.443 4.051 -2.150", "Al 2.787 -3.276 -2.149", "Al -2.838 -3.262 -2.130", "Al -0.560 -0.323 4.816", "Al 4.208 2.430 0.188"], "at_the_reference": ["Pd 0.000 0.000 0.000", "Al 1.398 0.806 2.273", "Al -1.397 0.807 2.273", "Al 0.000 -1.614 2.273", "Al 1.396 2.418 -0.005", "Al 2.792 0.000 -0.005", "Al -1.397 -2.418 -0.004", "Al 1.396 -2.418 -0.004", "Al -2.793 0.000 -0.004", "Al -1.397 2.419 -0.005", "Al 1.396 -0.806 -2.283", "Al -1.397 -0.805 -2.283", "Al 0.000 1.612 -2.284", "Al 2.842 -1.641 2.302", "Al -0.001 3.282 2.301", "Al -2.843 -1.641 2.301", "Al 2.841 1.641 -2.313", "Al 0.000 -3.281 -2.313", "Al -2.842 1.641 -2.314", "Al -0.001 1.628 4.588", "Al -1.410 -0.814 4.588", "Al 1.410 -0.815 4.589", "Al 2.811 3.252 2.291", "Al 1.410 -4.060 2.292", "Al -4.223 0.809 2.292", "Al -2.813 3.252 2.291", "Al 1.409 0.814 -4.596", "Al 0.000 -1.627 -4.596", "Al -1.410 0.814 -4.596", "Al 4.222 -0.808 -2.304"]}, "run_times": ["r²SCAN relaxation of the perfect crystal, in our DFT code (1 atoms): 9 s on 8 vCPUs (AMD EPYC).", "r²SCAN single points of the perfect crystal, in our DFT code (10 atoms): 59 s on 8 vCPUs (AMD EPYC).", "r²SCAN relaxations and single points along a slip, in our DFT code, 2 runs (10 atoms): 62 to 598 s each on 16 vCPUs (AMD EPYC).", "a search of a guest's sites and forms on the learned potential PET-MAD (120 atoms): 52 s on 16 vCPUs (AMD EPYC).", "r²SCAN runs of the wide cell without a guest, in our DFT code, 2 runs (120 atoms): 194 to 200 s each on 16 vCPUs (AMD EPYC, Intel Xeon 6975P-C).", "r²SCAN relaxation and single point of a guest at one site, in our DFT code, 5 runs (120 atoms): 981 to 1,921 s each on 16 vCPUs (AMD EPYC, AMD EPYC 9755, Intel Xeon, Intel Xeon 6975P-C).", "PBEsol search for the perfect crystal's volume, in our DFT code (1 atoms): 4 s on 8 vCPUs (AMD EPYC).", "PBEsol single points on r²SCAN's structures, in our DFT code, 4 runs (120 atoms): 456 to 712 s each on 16 vCPUs (AMD EPYC 9755, Intel Xeon 6975P-C, Intel Xeon Platinum 8488C).", "RPBE search for the perfect crystal's volume, in our DFT code (1 atoms): 5 s on 8 vCPUs (AMD EPYC).", "RPBE single points on r²SCAN's structures, in our DFT code, 4 runs (120 atoms): 452 to 737 s each on 16 vCPUs (AMD EPYC 9755, Intel Xeon 6975P-C)."]}